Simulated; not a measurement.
{"formula": "Cs2NbAtBr5", "space_group": "Fmm2", "property": "magnetic ground state among collinear orders", "method": {"name": "r²SCAN+rVV10", "program": "dft", "known_error": "On insulators without a U in our tests, it told rightly whether a magnet has a net moment or is an antiferromagnet in 124 of 135, missed measured ordered moments by 0.4 μB on average, and gave an order to 9 of 22 that really have none."}, "notes": ["The moments are spins alone, and a site's is that within a sphere whose radius is about 0.4 of its atom's shortest bond. That holds only a third to three quarters of a 4d or 5d ion's spin.", "The values with spin–orbit coupling rest on a further run, with no atom moved and the spins started along c. All the others leave it out.", "Nearly all the compounds of At from which the hull is built are copies of like elements' compounds, so a missing competing phase is likelier than usual.", "Spin–orbit coupling, left out unless a result names it, is strong in At. In our r²SCAN tests it raised four astatides' formation energies by 0.2 eV per At atom, lowered KAtF₄'s by as much, and narrowed the astatides' gaps by up to 0.9 eV.", "Without a U, the gap in r²SCAN+rVV10 of a compound with moments on an open d shell can be several times too narrow."], "caution": "Some of these results are doubtful; see the notes after them.", "values": {"magnetic_order": "antiferromagnetic", "kind_of_order_is_decided_in_this_method": true, "net_moment_μB_per_formula_unit": 0.0, "site_moments_μB": {"Nb": [0.68, -0.68]}, "with_spin_orbit": {"sizes_of_spin_moments_μB": {"Nb": 0.69}}, "without_it_on_the_same_k_points": {"sizes_of_spin_moments_μB": {"Nb": 0.68}}, "list_of_orders_from_another_structure_or_filling": [{"order": "the ground state's order (spins opposed in half of the Nb–Nb pairs at 7.70 Å)", "energy_meV_per_magnetic_atom": -28}, {"order": "parallel spins", "energy_meV_per_magnetic_atom": 0}, {"order": "spins opposed in 3/4 of the Nb–Nb pairs at 7.70 Å", "energy_meV_per_magnetic_atom": 38}, {"order": "no moments", "energy_meV_per_magnetic_atom": 275}]}, "structure": {"cell": {"a": 10.597, "b": 11.262, "c": 10.985}, "sites": [["Cs", "8b", 0.25, 0.25, 0], ["Nb", "4a", 0, 0, 0.2491], ["At", "4a", 0, 0, 0.5149], ["Br", "4a", 0, 0, 0.012], ["Br", "8c", 0, 0.2317, 0.2502], ["Br", "8d", 0.2401, 0, 0.2556]], "relaxed_in": "r²SCAN+rVV10", "starting_structure": "a guess, made by putting other elements into another crystal's structure, with its cell estimated from like compounds, by learned potentials and a fit to DFT's volumes"}, "ground_state": {"method": "r²SCAN+rVV10", "program": "dft", "energy_above_hull_meV_per_atom": 13}, "notes_on_the_results": {"notes": ["By their coarse meshes of k-points, the list's energies can be several meV off.", "The crystal's relaxation began in space group I4mm with 9 atoms in the primitive cell, and didn't keep that symmetry.", "One compound that might be among its lowest competing phases, Nb₁₂At₂₁Br (structure by analogy, space group Pcc2, with 68 atoms in its primitive cell), went uncalculated, so the energy above the hull may be too low.", "Spins are parallel out to 7.63 Å, and opposed in all of the Nb–Nb pairs at 7.73 Å and in all at 7.87 Å. The spins form alternating (010) layers, 5.6 Å apart. In the usual tetragonal axes of the undistorted crystal, they are (110) layers. With its spins parallel, the net moment is 1.00 μB per formula unit, which counts the spin outside the spheres too.", "This is the lowest state found from seven collinear starts. The list's distances and energies, per Nb, are from rougher runs with fewer k-points, on the structure to which parallel spins first relaxed. With the two compared states relaxed and with the full k-points, this state lies 4.8 meV per Nb below parallel spins. In the list, the states at 0, +38 and +275 are metals.", "Parallel spins gain 54 meV per Nb on leaving the crystal's symmetry, under which the electrons share a degenerate level's orbitals equally. That comes from filling some of those orbitals rather than others, together with the distortion, and mostly from the filling if the atoms hardly move. The comparison of the orders allows for it.", "The list is from before parallel spins gained 54 meV per Nb, so its differences hold much of that gain, and aren't couplings of the spins."]}}